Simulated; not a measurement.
{"series": "Clusters of 6 Zn atoms", "what_changes": "the substrate", "about": "These values are gathered from the members' own records, and the series may have further members that aren't given here. A pair of members is compared in the methods that have both. The methods disagree on it if two put it in opposite orders, each by more than any stated margin, and it's otherwise too close to tell if one is within that margin. Signs are counted likewise. A percentage is null where the mean size is within the margin. Agreement between methods doesn't show that they're right.", "quantities": [{"quantity": "heaped less flat, for the whole cluster (positive if flat is lower), in eV", "methods_and_checks": ["Slab DFT in our DFT code, on the lowest flat and heaped clusters that a search with learned potentials and DFT found. Each semilocal method relaxed those, and any hybrid's or VASP's values are single points. A positive binding is a gain. One that breaks or much stretches a bond of the slab counts as reacted, and is used only where no other was found, or where most clusters react. A cluster is heaped if an atom sits on top of others, or stands over 1.2 Å above one and clearly further from the slab, so an upright one counts. Any other is called flat, and can be tilted, puckered or even three-dimensional. Either may be a saddle. This method missed our own marks against measurements. In r²SCAN+rVV10, dimers' binding on metals had a median error of 47% (0.09 eV; always guessing the measured median gives 34%), too strong in 6 of 14, with the right sign in 10 of 11 changes over 0.1 eV. Lone atoms' binding, nearly all on metals, had a median error of 26% (0.53 eV; always guessing the measured median gives 15%), too strong in 21 of 26, with the right sign in 48 of 62 changes over 0.1 eV. Whether the flat cluster of six is the lower gave the observed wetting in 50 of 59 pairs, and wrongly said 'wets' in 9 and 'does not wet' in 0, while guessing that metals alone are wetted gets 50. No nitride, silica or passivated face was among these. The search can miss a form's lowest cluster, and the slab, its mesh or a sheet's cell can be too small. A search of twice the effort from another seed, on 25 random pairs whose surface mostly stays intact, ended over 0.1 eV lower for 8 of 129 structures and as much higher for 1 (by at most 1.2 eV, or 11% of that one's binding against free atoms). It found 6 forms that the first hadn't, and missed 3. With a denser mesh (and a metal one layer thicker) or a wider sheet, the binding per atom of 12 clusters of four against free atoms moved by at most 0.09 eV (2%). Heaped less flat moved by at most 0.11 eV (10% of its mean size), but for one case whose new search missed the lowest heap, by 2.0 eV."], "members": [{"member": "4H-SiC(0001), with one H on each top Si atom", "note": "Its own record lists doubts.", "r²SCAN+rVV10": -0.02, "PBEsol": -0.01, "rev-vdW-DF2": -0.04, "HSE06+D3(BJ)": 0.09}, {"member": "Ag(111)", "r²SCAN+rVV10": 0.05, "RPBE": 0.03, "PBEsol": 0.07}, {"member": "Al(111)", "note": "Its own record lists doubts.", "r²SCAN+rVV10": 0.18, "RPBE": 0.14, "PBEsol": 0.18}, {"member": "Co(0001)", "note": "Its own record lists doubts.", "RPBE": 0.2, "r²SCAN+rVV10": 0.2}, {"member": "Cu(100)", "note": "Its own record lists doubts.", "r²SCAN+rVV10": 0.66, "RPBE": 0.41, "PBEsol": 0.63}, {"member": "Cu(111)", "note": "Its own record lists doubts.", "r²SCAN+rVV10": 0.07, "RPBE": 0.03, "PBEsol": 0.09}, {"member": "Ir(111)", "note": "Its own record lists doubts.", "r²SCAN+rVV10": 0.91, "RPBE": 0.63, "PBEsol": 0.87}, {"member": "Mo(110)", "r²SCAN+rVV10": 1.01, "RPBE": 0.8, "PBEsol": 0.95}, {"member": "Mo(110), with half a layer of O in threefold hollows (2×1)", "note": "Its flat form's atoms differ in height by 0.9 Å, so that form isn't a level layer. Its own record lists doubts.", "r²SCAN+rVV10": 0.16, "RPBE": 0.11, "PBEsol": 0.22}, {"member": "Rh(111)", "note": "Its own record lists doubts.", "PBEsol": 0.97, "r²SCAN+rVV10": 1.0, "RPBE": 0.73}, {"member": "Ru(0001)", "note": "Its own record lists doubts.", "r²SCAN+rVV10": 1.08, "RPBE": 0.8, "PBEsol": 1.03}, {"member": "Ru(0001), with a full layer of H in fcc hollows", "note": "Its own record lists doubts.", "r²SCAN+rVV10": 0.28, "RPBE": 0.06, "PBEsol": 0.43}, {"member": "Ru(0001), with a quarter layer of O in hcp hollows (2×2)", "note": "A reacted structure lies 0.7 eV lower in r²SCAN+rVV10. Its own record lists doubts.", "r²SCAN+rVV10": 0.57, "RPBE": 0.42, "PBEsol": 0.55}, {"member": "Si(111), with one CH₃ on each top Si atom", "note": "A cluster on top may be only metastable, and bindings can't be compared between metals here. Its own record lists doubts.", "r²SCAN+rVV10": -0.18, "PBEsol": -0.29, "rev-vdW-DF2": -0.2, "HSE06+D3(BJ)": -0.17}, {"member": "Si(111), with one H on each top Si atom", "note": "A reacted structure lies 1.0 eV lower in r²SCAN+rVV10. Its own record lists doubts.", "r²SCAN+rVV10": 0.0, "PBEsol": -0.08, "rev-vdW-DF2": 0.01, "HSE06+D3(BJ)": 0.09}, {"member": "Ti(0001)", "note": "Its own record lists doubts.", "PBEsol": 0.67, "r²SCAN+rVV10": 0.5, "RPBE": 0.65}, {"member": "TiN(111), with a full layer of F in the places of the next N", "note": "Its own record lists doubts.", "r²SCAN+rVV10": -0.2, "RPBE": -0.3, "PBEsol": -0.36}, {"member": "TiN(111), with a full layer of NH in the places of the next N", "note": "Its own record lists doubts.", "r²SCAN+rVV10": -0.57, "RPBE": -0.22, "PBEsol": -0.7}, {"member": "TiN(111), with a full layer of O in the places of the next N", "note": "Its own record lists doubts.", "r²SCAN+rVV10": -0.07, "RPBE": 0.67, "PBEsol": -0.09}, {"member": "W(110)", "note": "Its own record lists doubts.", "r²SCAN+rVV10": 1.2, "RPBE": 0.93, "PBEsol": 1.09}, {"member": "W(110), with half a layer of O in threefold hollows (2×1)", "note": "Its flat form's atoms differ in height by 1.0 Å, so that form isn't a level layer. Its own record lists doubts.", "r²SCAN+rVV10": 0.21, "RPBE": 0.03, "PBEsol": 0.24}, {"member": "bare AlN(10-10)", "note": "Its own record lists doubts.", "r²SCAN+rVV10": -0.02, "PBEsol": 0.06, "rev-vdW-DF2": 0.03, "HSE06+D3(BJ)": 0.08}, {"member": "bare GaN(10-10)", "note": "Its own record lists doubts.", "r²SCAN+rVV10": 0.48, "PBEsol": 0.35, "rev-vdW-DF2": 0.32, "HSE06+D3(BJ)": 0.47}, {"member": "bare Ge(100), with buckled dimers (p(2×2))", "note": "Its heaped form reaches 2.4 Å deeper than the flat one, into the surface or a hollow of it, and so isn't a mound on top. Its own record lists doubts.", "r²SCAN+rVV10": 0.94, "PBEsol": 0.72, "rev-vdW-DF2": 0.73, "HSE06+D3(BJ)": 0.72}, {"member": "bare InP(110)", "note": "Its flat form's atoms differ in height by 2.1 Å, so that form isn't a level layer. Its own record lists doubts.", "r²SCAN+rVV10": 0.04, "PBEsol": -0.02, "rev-vdW-DF2": 0.05, "HSE06+D3(BJ)": 0.03}, {"member": "bare MgO(100)", "note": "Its flat form's atoms differ in height by 0.9 Å, so that form isn't a level layer. Its own record lists doubts.", "r²SCAN+rVV10": 0.03, "PBEsol": -0.09, "rev-vdW-DF2": -0.01, "HSE06+D3(BJ)": 0.09}, {"member": "bare NiAl(110)", "note": "Its own record lists doubts.", "r²SCAN+rVV10": -0.13, "RPBE": -0.06}, {"member": "bare RuAl(110)", "note": "Its own record lists doubts.", "PBEsol": 1.78, "r²SCAN+rVV10": 1.95, "RPBE": 1.56}, {"member": "bare RuO₂(110)", "note": "Its own record lists doubts.", "PBEsol": 0.44, "RPBE": 0.1}, {"member": "bare Si(100), with buckled dimers (p(2×2))", "note": "Its own record lists doubts.", "r²SCAN+rVV10": 1.17, "PBEsol": 1.38, "rev-vdW-DF2": 1.15, "HSE06+D3(BJ)": 1.05}, {"member": "bare TaC(100)", "note": "Its own record lists doubts.", "r²SCAN+rVV10": 0.22, "RPBE": 0.15, "PBEsol": 0.15}, {"member": "bare TiC(100)", "note": "Its own record lists doubts.", "r²SCAN+rVV10": 0.01, "RPBE": 0.02, "PBEsol": 0.04}, {"member": "bare TiN(100)", "note": "Its own record lists doubts.", "r²SCAN+rVV10": 0.38, "PBEsol": 0.3}, {"member": "bare TiN(111), ending in Ti", "note": "Its own record lists doubts.", "PBEsol": 0.86, "r²SCAN+rVV10": 0.91, "RPBE": 0.71}, {"member": "bare ZrN(100)", "note": "Its flat form's atoms differ in height by 1.0 Å, so that form isn't a level layer. Its own record lists doubts.", "r²SCAN+rVV10": 0.24, "RPBE": 0.09, "PBEsol": 0.22}, {"member": "bare cubic TaN(100), distorted", "note": "Its own record lists doubts.", "PBEsol": 0.42, "r²SCAN+rVV10": 0.55, "RPBE": 0.32}, {"member": "bare monoclinic HfO₂(-111)", "r²SCAN+rVV10": 0.11, "PBEsol": -0.08, "rev-vdW-DF2": -0.07, "HSE06+D3(BJ)": 0.04}, {"member": "bare rutile TiO₂(110)", "note": "Its flat form's atoms differ in height by 1.2 Å, so that form isn't a level layer. Its own record lists doubts.", "r²SCAN+rVV10": 0.11, "PBEsol": -0.01, "rev-vdW-DF2": -0.11, "HSE06+D3(BJ)": 0.1}, {"member": "bare tetragonal W₂N(001), of the β-Mo₂N type", "note": "Its own record lists doubts.", "PBEsol": 1.06, "r²SCAN+rVV10": 1.2, "RPBE": 0.66}, {"member": "bare wurtzite ZnO(10-10)", "note": "Its own record lists doubts.", "r²SCAN+rVV10": 0.0, "PBEsol": 0.06, "rev-vdW-DF2": -0.01, "HSE06+D3(BJ)": 0.0}, {"member": "bare α-Al₂O₃(0001)", "note": "Its flat form's atoms differ in height by 1.2 Å, so that form isn't a level layer. Its own record lists doubts.", "r²SCAN+rVV10": 0.78, "PBEsol": 0.77, "rev-vdW-DF2": 0.27, "HSE06+D3(BJ)": 0.74}, {"member": "bare β-Mo₂N(001)", "note": "Its own record lists doubts.", "PBEsol": 1.17, "r²SCAN+rVV10": 1.19, "RPBE": 0.84}, {"member": "bare β-Si₃N₄(0001)", "note": "Its flat form's atoms differ in height by 0.8 Å, so that form isn't a level layer. In PBEsol and rev-vdW-DF2 a structure is from another search. Its own record lists doubts.", "r²SCAN+rVV10": 0.95, "rev-vdW-DF2": 0.63, "HSE06+D3(BJ)": 0.96}, {"member": "bare θ-TaN(0001), ending in Ta", "note": "Its own record lists doubts.", "PBEsol": 0.44, "r²SCAN+rVV10": 0.47, "RPBE": 0.33}, {"member": "graphene", "note": "Its own record lists doubts.", "r²SCAN+rVV10": -0.22, "rev-vdW-DF2": -0.17}, {"member": "hydroxylated monoclinic HfO₂(-111), with 2.3 terminal OH and 2.3 bridging OH per nm²", "note": "Its flat form's atoms differ in height by 1.0 Å, so that form isn't a level layer.", "r²SCAN+rVV10": -0.36, "PBEsol": -0.47, "HSE06+D3(BJ)": -0.39}, {"member": "hydroxylated α-Al₂O₃(0001), with 15.3 bridging OH per nm²", "note": "Its flat form's atoms differ in height by 0.8 Å, so that form isn't a level layer.", "r²SCAN+rVV10": -0.18, "PBEsol": -0.3, "rev-vdW-DF2": -0.1, "HSE06+D3(BJ)": -0.16}, {"member": "monolayer 1T-HfS₂", "note": "Its own record lists doubts.", "r²SCAN+rVV10": 0.4, "PBEsol": 0.29, "rev-vdW-DF2": 0.46, "HSE06+D3(BJ)": 0.43}, {"member": "monolayer 1T-PtSe₂", "note": "Its flat form's atoms differ in height by 0.9 Å, so that form isn't a level layer. Its own record lists doubts.", "r²SCAN+rVV10": 0.33, "PBEsol": 0.29, "rev-vdW-DF2": -0.01, "HSE06+D3(BJ)": 0.3}, {"member": "monolayer 1T-SnS₂", "note": "Its flat form's atoms differ in height by 1.2 Å, so that form isn't a level layer. Its own record lists doubts.", "r²SCAN+rVV10": 0.02, "PBEsol": -0.08, "rev-vdW-DF2": -0.01, "HSE06+D3(BJ)": 0.19}, {"member": "monolayer MoSe₂", "note": "Its own record lists doubts.", "r²SCAN+rVV10": 0.28, "PBEsol": 0.27, "rev-vdW-DF2": 0.24, "HSE06+D3(BJ)": 0.45}, {"member": "monolayer MoS₂", "note": "Its own record lists doubts.", "r²SCAN+rVV10": 0.33, "PBEsol": 0.31, "rev-vdW-DF2": 0.25, "HSE06+D3(BJ)": 0.42}, {"member": "monolayer MoTe₂", "note": "Its own record lists doubts.", "r²SCAN+rVV10": 0.0, "PBEsol": -0.06, "rev-vdW-DF2": -0.1, "HSE06+D3(BJ)": 0.13}, {"member": "monolayer WSe₂", "note": "Its own record lists doubts.", "PBEsol": 0.24, "rev-vdW-DF2": 0.17, "HSE06+D3(BJ)": 0.37}, {"member": "monolayer WS₂", "note": "Its own record lists doubts.", "r²SCAN+rVV10": 0.24, "PBEsol": 0.24, "rev-vdW-DF2": 0.2, "HSE06+D3(BJ)": 0.37}, {"member": "monolayer h-BN", "note": "Its own record lists doubts.", "r²SCAN+rVV10": -0.19, "PBEsol": -0.3, "rev-vdW-DF2": -0.16, "HSE06+D3(BJ)": -0.16}, {"member": "α-cristobalite SiO₂(101) with 2.4 OSiMe₃ and 2.4 OH per nm²", "note": "Its flat form's atoms differ in height by 2.7 Å, so that form isn't a level layer. Its heaped form reaches 2.4 Å deeper than the flat one, into the surface or a hollow of it, and so isn't a mound on top. Its own record lists doubts.", "r²SCAN+rVV10": -0.58, "PBEsol": -0.38, "rev-vdW-DF2": -0.45, "HSE06+D3(BJ)": -0.56}, {"member": "α-cristobalite SiO₂(101) with 4.9 F per nm²", "note": "Its flat form's atoms differ in height by 1.1 Å, so that form isn't a level layer. Its own record lists doubts.", "r²SCAN+rVV10": -0.38, "PBEsol": -0.47, "rev-vdW-DF2": -0.32, "HSE06+D3(BJ)": -0.38}, {"member": "α-cristobalite SiO₂(101) with 4.9 single silanols per nm²", "note": "Its flat form's atoms differ in height by 1.5 Å, so that form isn't a level layer. Its own record lists doubts.", "r²SCAN+rVV10": -0.27, "PBEsol": -0.29, "rev-vdW-DF2": -0.22, "HSE06+D3(BJ)": -0.28}, {"member": "β-Si₃N₄(10-10) with 4.5 NH₂ and 4.5 NH per nm²", "note": "Its own record lists doubts.", "r²SCAN+rVV10": -1.66, "PBEsol": -1.83, "HSE06+D3(BJ)": -1.06}, {"member": "θ-TaN(0001), with a full layer of NH in the places of the next N", "note": "Its own record lists doubts.", "PBEsol": -1.36, "r²SCAN+rVV10": -1.61, "RPBE": 0.13}]}, {"quantity": "binding per atom, against lone adatoms, in eV", "methods_and_checks": ["Slab DFT in our DFT code, on the lowest flat and heaped clusters that a search with learned potentials and DFT found. Each semilocal method relaxed those, and any hybrid's or VASP's values are single points. A positive binding is a gain. One that breaks or much stretches a bond of the slab counts as reacted, and is used only where no other was found, or where most clusters react. A cluster is heaped if an atom sits on top of others, or stands over 1.2 Å above one and clearly further from the slab, so an upright one counts. Any other is called flat, and can be tilted, puckered or even three-dimensional. Either may be a saddle. This method missed our own marks against measurements. In r²SCAN+rVV10, dimers' binding on metals had a median error of 47% (0.09 eV; always guessing the measured median gives 34%), too strong in 6 of 14, with the right sign in 10 of 11 changes over 0.1 eV. Lone atoms' binding, nearly all on metals, had a median error of 26% (0.53 eV; always guessing the measured median gives 15%), too strong in 21 of 26, with the right sign in 48 of 62 changes over 0.1 eV. Whether the flat cluster of six is the lower gave the observed wetting in 50 of 59 pairs, and wrongly said 'wets' in 9 and 'does not wet' in 0, while guessing that metals alone are wetted gets 50. No nitride, silica or passivated face was among these. The search can miss a form's lowest cluster, and the slab, its mesh or a sheet's cell can be too small. A search of twice the effort from another seed, on 25 random pairs whose surface mostly stays intact, ended over 0.1 eV lower for 8 of 129 structures and as much higher for 1 (by at most 1.2 eV, or 11% of that one's binding against free atoms). It found 6 forms that the first hadn't, and missed 3. With a denser mesh (and a metal one layer thicker) or a wider sheet, the binding per atom of 12 clusters of four against free atoms moved by at most 0.09 eV (2%). Heaped less flat moved by at most 0.11 eV (10% of its mean size), but for one case whose new search missed the lowest heap, by 2.0 eV."], "members": [{"member": "4H-SiC(0001), with one H on each top Si atom", "note": "Its own record lists doubts.", "r²SCAN+rVV10": 0.38, "PBEsol": 0.4, "rev-vdW-DF2": 0.17, "HSE06+D3(BJ)": 0.17}, {"member": "Ag(111)", "r²SCAN+rVV10": 0.32, "RPBE": 0.2, "PBEsol": 0.24}, {"member": "Al(111)", "note": "Its own record lists doubts.", "r²SCAN+rVV10": 0.42, "RPBE": 0.22, "PBEsol": 0.38}, {"member": "Co(0001)", "note": "Its own record lists doubts.", "RPBE": 0.11, "r²SCAN+rVV10": 0.15}, {"member": "Cu(100)", "note": "Its own record lists doubts.", "r²SCAN+rVV10": 0.15, "RPBE": 0.07, "PBEsol": 0.14}, {"member": "Cu(111)", "note": "Its own record lists doubts.", "r²SCAN+rVV10": 0.16, "RPBE": 0.05, "PBEsol": 0.17}, {"member": "Ir(111)", "note": "Its own record lists doubts.", "r²SCAN+rVV10": 0.2, "RPBE": 0.11, "PBEsol": 0.18}, {"member": "Mo(110)", "RPBE": 0.14, "PBEsol": 0.24}, {"member": "Mo(110), with half a layer of O in threefold hollows (2×1)", "note": "Its flat form's atoms differ in height by 0.9 Å, so that form isn't a level layer. Its own record lists doubts.", "r²SCAN+rVV10": 0.28, "RPBE": 0.15, "PBEsol": 0.22}, {"member": "Rh(111)", "note": "Its own record lists doubts.", "PBEsol": 0.18, "r²SCAN+rVV10": 0.2, "RPBE": 0.1}, {"member": "Ru(0001)", "note": "Its own record lists doubts.", "r²SCAN+rVV10": 0.16, "RPBE": 0.06, "PBEsol": 0.15}, {"member": "Ru(0001), with a full layer of H in fcc hollows", "note": "Its own record lists doubts.", "r²SCAN+rVV10": 0.57, "PBEsol": 0.54}, {"member": "Ru(0001), with a quarter layer of O in hcp hollows (2×2)", "note": "A reacted structure lies 0.7 eV lower in r²SCAN+rVV10. Its own record lists doubts.", "r²SCAN+rVV10": 0.29, "RPBE": 0.14, "PBEsol": 0.24}, {"member": "Si(100)-(2×1), with one H on each dimer atom", "note": "Its flat form's atoms differ in height by 1.1 Å, so that form isn't a level layer. Its own record lists doubts.", "r²SCAN+rVV10": 0.28, "PBEsol": 0.24, "rev-vdW-DF2": 0.12, "HSE06+D3(BJ)": 0.05}, {"member": "Si(111), with one CH₃ on each top Si atom", "note": "A cluster on top may be only metastable, and bindings can't be compared between metals here. Its own record lists doubts.", "r²SCAN+rVV10": 0.35, "PBEsol": 0.38, "rev-vdW-DF2": 0.16, "HSE06+D3(BJ)": 0.15}, {"member": "Si(111), with one H on each top Si atom", "note": "A reacted structure lies 1.0 eV lower in r²SCAN+rVV10. Its own record lists doubts.", "r²SCAN+rVV10": 0.38, "PBEsol": 0.41, "rev-vdW-DF2": 0.16, "HSE06+D3(BJ)": 0.16}, {"member": "Ta(110)", "note": "Its own record lists doubts.", "r²SCAN+rVV10": 0.11, "RPBE": 0.0, "PBEsol": 0.13}, {"member": "Ti(0001)", "note": "Its own record lists doubts.", "PBEsol": 0.13, "r²SCAN+rVV10": 0.24, "RPBE": 0.06}, {"member": "TiN(111), with a full layer of F in the places of the next N", "note": "Its own record lists doubts.", "r²SCAN+rVV10": 0.35, "RPBE": 0.09, "PBEsol": 0.38}, {"member": "TiN(111), with a full layer of NH in the places of the next N", "note": "Its own record lists doubts.", "r²SCAN+rVV10": 0.42, "RPBE": 0.11, "PBEsol": 0.45}, {"member": "TiN(111), with a full layer of O in the places of the next N", "note": "Its own record lists doubts.", "r²SCAN+rVV10": 0.85, "RPBE": 0.27, "PBEsol": 0.81}, {"member": "W(110)", "note": "Its own record lists doubts.", "RPBE": 0.16, "PBEsol": 0.25}, {"member": "W(110), with half a layer of O in threefold hollows (2×1)", "note": "Its flat form's atoms differ in height by 1.0 Å, so that form isn't a level layer. Its own record lists doubts.", "RPBE": 0.15, "PBEsol": 0.19}, {"member": "a free monolayer of MoS₂, with one top S in 16 missing", "note": "The lone adatom sits in the cell's one vacancy, so a binding against lone adatoms or smaller clusters sets one cluster on one vacancy against parts that each have their own. It's far weaker than the binding of an atom that arrives over the perfect sheet, and a negative value doesn't mean that the atoms repel. Its own record lists doubts.", "r²SCAN+rVV10": -0.14, "PBEsol": -0.06, "rev-vdW-DF2": -0.02, "HSE06+D3(BJ)": -0.53}, {"member": "bare AlN(10-10)", "note": "Its own record lists doubts.", "r²SCAN+rVV10": 0.21, "PBEsol": 0.23, "rev-vdW-DF2": 0.12, "HSE06+D3(BJ)": 0.17}, {"member": "bare GaAs(110)", "note": "Its flat form's atoms differ in height by 1.8 Å, so that form isn't a level layer.", "r²SCAN+rVV10": 0.09, "PBEsol": 0.07, "rev-vdW-DF2": 0.03, "HSE06+D3(BJ)": 0.06}, {"member": "bare GaN(10-10)", "note": "Its own record lists doubts.", "r²SCAN+rVV10": 0.22, "PBEsol": 0.24, "rev-vdW-DF2": 0.12, "HSE06+D3(BJ)": 0.2}, {"member": "bare Ge(100), with buckled dimers (p(2×2))", "note": "Its heaped form reaches 2.4 Å deeper than the flat one, into the surface or a hollow of it, and so isn't a mound on top. Its own record lists doubts.", "r²SCAN+rVV10": 0.32, "PBEsol": 0.36, "rev-vdW-DF2": 0.18, "HSE06+D3(BJ)": 0.33}, {"member": "bare InP(110)", "note": "Its flat form's atoms differ in height by 2.1 Å, so that form isn't a level layer. Its own record lists doubts.", "r²SCAN+rVV10": 0.08, "PBEsol": 0.09, "rev-vdW-DF2": 0.0, "HSE06+D3(BJ)": 0.04}, {"member": "bare MgO(100)", "note": "Its flat form's atoms differ in height by 0.9 Å, so that form isn't a level layer. Its own record lists doubts.", "r²SCAN+rVV10": 0.35, "PBEsol": 0.39, "rev-vdW-DF2": 0.17}, {"member": "bare NiAl(110)", "note": "Its own record lists doubts.", "r²SCAN+rVV10": 0.16, "RPBE": 0.12}, {"member": "bare RuAl(110)", "note": "Its own record lists doubts.", "PBEsol": 0.14, "r²SCAN+rVV10": 0.2, "RPBE": 0.1}, {"member": "bare RuO₂(110)", "note": "Its own record lists doubts.", "PBEsol": 0.43, "r²SCAN+rVV10": 0.6, "RPBE": 0.27}, {"member": "bare Si(100), with buckled dimers (p(2×2))", "note": "Its own record lists doubts.", "r²SCAN+rVV10": 0.28, "PBEsol": 0.27, "rev-vdW-DF2": 0.19, "HSE06+D3(BJ)": 0.3}, {"member": "bare TaC(100)", "note": "Its own record lists doubts.", "r²SCAN+rVV10": 0.61, "RPBE": 0.35, "PBEsol": 0.58}, {"member": "bare TiC(100)", "note": "Its own record lists doubts.", "r²SCAN+rVV10": 0.89, "RPBE": 0.39, "PBEsol": 0.87}, {"member": "bare TiN(100)", "note": "Its own record lists doubts.", "r²SCAN+rVV10": 0.66, "PBEsol": 0.63}, {"member": "bare TiN(111), ending in Ti", "note": "Its own record lists doubts.", "PBEsol": 0.25, "r²SCAN+rVV10": 0.27, "RPBE": 0.14}, {"member": "bare ZrN(100)", "note": "Its flat form's atoms differ in height by 1.0 Å, so that form isn't a level layer. Its own record lists doubts.", "r²SCAN+rVV10": 0.35, "RPBE": 0.28, "PBEsol": 0.4}, {"member": "bare cubic TaN(100), distorted", "note": "Its own record lists doubts.", "PBEsol": 0.48, "r²SCAN+rVV10": 0.46, "RPBE": 0.27}, {"member": "bare monoclinic HfO₂(-111)", "PBEsol": 0.38, "rev-vdW-DF2": 0.19, "HSE06+D3(BJ)": 0.29}, {"member": "bare rutile TiO₂(110)", "note": "Its flat form's atoms differ in height by 1.2 Å, so that form isn't a level layer. Its own record lists doubts.", "r²SCAN+rVV10": 0.69, "PBEsol": 0.68, "HSE06+D3(BJ)": 0.53}, {"member": "bare tetragonal W₂N(001), of the β-Mo₂N type", "note": "Its own record lists doubts.", "PBEsol": 0.02, "r²SCAN+rVV10": 0.07, "RPBE": 0.05}, {"member": "bare wurtzite ZnO(10-10)", "note": "Its own record lists doubts.", "r²SCAN+rVV10": 0.12, "PBEsol": 0.16, "rev-vdW-DF2": 0.01, "HSE06+D3(BJ)": 0.09}, {"member": "bare α-Al₂O₃(0001)", "note": "Its flat form's atoms differ in height by 1.2 Å, so that form isn't a level layer. Its own record lists doubts.", "r²SCAN+rVV10": 0.76, "PBEsol": 0.71, "rev-vdW-DF2": 0.33, "HSE06+D3(BJ)": 0.65}, {"member": "bare β-Mo₂N(001)", "note": "Its own record lists doubts.", "PBEsol": 0.09, "r²SCAN+rVV10": 0.16, "RPBE": 0.12}, {"member": "bare β-Si₃N₄(0001)", "note": "Its flat form's atoms differ in height by 0.8 Å, so that form isn't a level layer. In PBEsol and rev-vdW-DF2 a structure is from another search. Its own record lists doubts.", "r²SCAN+rVV10": 0.14, "PBEsol": 0.23, "rev-vdW-DF2": 0.11, "HSE06+D3(BJ)": 0.18}, {"member": "bare θ-TaN(0001), ending in Ta", "note": "Its own record lists doubts.", "PBEsol": 0.07, "r²SCAN+rVV10": 0.0, "RPBE": -0.04}, {"member": "graphene", "note": "Its own record lists doubts.", "PBEsol": 0.37, "rev-vdW-DF2": 0.14}, {"member": "hydroxylated monoclinic HfO₂(-111), with 2.3 terminal OH and 2.3 bridging OH per nm²", "note": "Its flat form's atoms differ in height by 1.0 Å, so that form isn't a level layer.", "PBEsol": 0.31, "rev-vdW-DF2": 0.1, "HSE06+D3(BJ)": 0.19}, {"member": "hydroxylated α-Al₂O₃(0001), with 15.3 bridging OH per nm²", "note": "Its flat form's atoms differ in height by 0.8 Å, so that form isn't a level layer.", "r²SCAN+rVV10": 0.35, "PBEsol": 0.41, "rev-vdW-DF2": 0.15, "HSE06+D3(BJ)": 0.13}, {"member": "monolayer 1T-HfS₂", "note": "Its own record lists doubts.", "r²SCAN+rVV10": 0.65, "PBEsol": 0.6, "rev-vdW-DF2": 0.38, "HSE06+D3(BJ)": 0.37}, {"member": "monolayer 1T-PtSe₂", "note": "Its flat form's atoms differ in height by 0.9 Å, so that form isn't a level layer. Its own record lists doubts.", "r²SCAN+rVV10": 0.41, "rev-vdW-DF2": 0.18}, {"member": "monolayer 1T-SnS₂", "note": "Its flat form's atoms differ in height by 1.2 Å, so that form isn't a level layer. Its own record lists doubts.", "r²SCAN+rVV10": 0.49, "PBEsol": 0.28, "HSE06+D3(BJ)": 0.56}, {"member": "monolayer MoSe₂", "note": "Its own record lists doubts.", "r²SCAN+rVV10": 0.42, "PBEsol": 0.42, "rev-vdW-DF2": 0.21, "HSE06+D3(BJ)": 0.18}, {"member": "monolayer MoS₂", "note": "Its own record lists doubts.", "r²SCAN+rVV10": 0.44, "PBEsol": 0.44, "rev-vdW-DF2": 0.23, "HSE06+D3(BJ)": 0.19}, {"member": "monolayer MoTe₂", "note": "Its own record lists doubts.", "r²SCAN+rVV10": 0.37, "PBEsol": 0.37, "rev-vdW-DF2": 0.18, "HSE06+D3(BJ)": 0.12}, {"member": "monolayer WSe₂", "note": "Its own record lists doubts.", "r²SCAN+rVV10": 0.41, "PBEsol": 0.42, "rev-vdW-DF2": 0.2, "HSE06+D3(BJ)": 0.16}, {"member": "monolayer WS₂", "note": "Its own record lists doubts.", "r²SCAN+rVV10": 0.42, "PBEsol": 0.43, "rev-vdW-DF2": 0.2, "HSE06+D3(BJ)": 0.18}, {"member": "monolayer h-BN", "note": "Its own record lists doubts.", "PBEsol": 0.37, "rev-vdW-DF2": 0.14, "HSE06+D3(BJ)": 0.14}, {"member": "α-cristobalite SiO₂(101) with 2.4 OSiMe₃ and 2.4 OH per nm²", "note": "In r²SCAN+rVV10 the lone adatom has sunk into the surface, while 5 of the 6 atoms of the cluster that the energies use lie over 1.5 Å higher. So its bindings against lone adatoms include the cost of bringing those up, and don't say how atoms bind when they meet on top of the surface. Its flat form's atoms differ in height by 2.7 Å, so that form isn't a level layer. Its heaped form reaches 2.4 Å deeper than the flat one, into the surface or a hollow of it, and so isn't a mound on top. Its own record lists doubts.", "PBEsol": 0.36, "rev-vdW-DF2": 0.1, "HSE06+D3(BJ)": 0.0}, {"member": "α-cristobalite SiO₂(101) with 4.9 F per nm²", "note": "Its flat form's atoms differ in height by 1.1 Å, so that form isn't a level layer. Its own record lists doubts.", "r²SCAN+rVV10": 0.31, "PBEsol": 0.38, "rev-vdW-DF2": 0.13, "HSE06+D3(BJ)": 0.1}, {"member": "α-cristobalite SiO₂(101) with 4.9 single silanols per nm²", "note": "Its flat form's atoms differ in height by 1.5 Å, so that form isn't a level layer. Its own record lists doubts.", "PBEsol": 0.37, "rev-vdW-DF2": 0.14, "HSE06+D3(BJ)": 0.1}, {"member": "β-Si₃N₄(10-10) with 4.5 NH₂ and 4.5 NH per nm²", "note": "Its own record lists doubts.", "r²SCAN+rVV10": 0.44, "PBEsol": 0.49, "rev-vdW-DF2": 0.19, "HSE06+D3(BJ)": 0.17}, {"member": "θ-TaN(0001), with a full layer of NH in the places of the next N", "note": "Its own record lists doubts.", "PBEsol": 0.56, "r²SCAN+rVV10": 0.6, "RPBE": 0.07}]}, {"quantity": "energy per atom over the bulk metal, in eV", "methods_and_checks": ["Slab DFT in our DFT code, on the lowest flat and heaped clusters that a search with learned potentials and DFT found. Each semilocal method relaxed those, and any hybrid's or VASP's values are single points. A positive binding is a gain. One that breaks or much stretches a bond of the slab counts as reacted, and is used only where no other was found, or where most clusters react. A cluster is heaped if an atom sits on top of others, or stands over 1.2 Å above one and clearly further from the slab, so an upright one counts. Any other is called flat, and can be tilted, puckered or even three-dimensional. Either may be a saddle. This method missed our own marks against measurements. In r²SCAN+rVV10, dimers' binding on metals had a median error of 47% (0.09 eV; always guessing the measured median gives 34%), too strong in 6 of 14, with the right sign in 10 of 11 changes over 0.1 eV. Lone atoms' binding, nearly all on metals, had a median error of 26% (0.53 eV; always guessing the measured median gives 15%), too strong in 21 of 26, with the right sign in 48 of 62 changes over 0.1 eV. Whether the flat cluster of six is the lower gave the observed wetting in 50 of 59 pairs, and wrongly said 'wets' in 9 and 'does not wet' in 0, while guessing that metals alone are wetted gets 50. No nitride, silica or passivated face was among these. The search can miss a form's lowest cluster, and the slab, its mesh or a sheet's cell can be too small. A search of twice the effort from another seed, on 25 random pairs whose surface mostly stays intact, ended over 0.1 eV lower for 8 of 129 structures and as much higher for 1 (by at most 1.2 eV, or 11% of that one's binding against free atoms). It found 6 forms that the first hadn't, and missed 3. With a denser mesh (and a metal one layer thicker) or a wider sheet, the binding per atom of 12 clusters of four against free atoms moved by at most 0.09 eV (2%). Heaped less flat moved by at most 0.11 eV (10% of its mean size), but for one case whose new search missed the lowest heap, by 2.0 eV."], "members": [{"member": "4H-SiC(0001), with one H on each top Si atom", "note": "Its own record lists doubts.", "r²SCAN+rVV10": 1.22, "PBEsol": 1.14, "rev-vdW-DF2": 0.84}, {"member": "Ag(111)", "r²SCAN+rVV10": 0.29, "RPBE": 0.19, "PBEsol": 0.23}, {"member": "Al(111)", "note": "Its own record lists doubts.", "r²SCAN+rVV10": 0.31, "RPBE": 0.1, "PBEsol": 0.24}, {"member": "Co(0001)", "note": "Its own record lists doubts.", "RPBE": -0.29, "r²SCAN+rVV10": -0.23}, {"member": "Cu(100)", "note": "Its own record lists doubts.", "r²SCAN+rVV10": -0.19, "RPBE": -0.17, "PBEsol": -0.19}, {"member": "Cu(111)", "note": "Its own record lists doubts.", "r²SCAN+rVV10": 0.0, "RPBE": -0.04, "PBEsol": 0.0}, {"member": "Ir(111)", "note": "Its own record lists doubts.", "r²SCAN+rVV10": -0.59, "RPBE": -0.54, "PBEsol": -0.54}, {"member": "Mo(110)", "r²SCAN+rVV10": -0.49, "RPBE": -0.53, "PBEsol": -0.48}, {"member": "Mo(110), with half a layer of O in threefold hollows (2×1)", "note": "Its flat form's atoms differ in height by 0.9 Å, so that form isn't a level layer. Its own record lists doubts.", "r²SCAN+rVV10": 0.32, "RPBE": 0.24, "PBEsol": 0.32}, {"member": "Rh(111)", "note": "Its own record lists doubts.", "PBEsol": -0.61, "r²SCAN+rVV10": -0.62, "RPBE": -0.6}, {"member": "Ru(0001)", "note": "Its own record lists doubts.", "r²SCAN+rVV10": -0.54, "RPBE": -0.55, "PBEsol": -0.54}, {"member": "Ru(0001), with a full layer of H in fcc hollows", "note": "Its own record lists doubts.", "r²SCAN+rVV10": 0.41, "RPBE": 0.41, "PBEsol": 0.36}, {"member": "Ru(0001), with a quarter layer of O in hcp hollows (2×2)", "note": "A reacted structure lies 0.7 eV lower in r²SCAN+rVV10. Its own record lists doubts.", "r²SCAN+rVV10": -0.08, "RPBE": -0.06, "PBEsol": -0.08}, {"member": "Si(100)-(2×1), with one H on each dimer atom", "note": "Its flat form's atoms differ in height by 1.1 Å, so that form isn't a level layer. Its own record lists doubts.", "r²SCAN+rVV10": 1.13, "PBEsol": 0.98, "rev-vdW-DF2": 0.83}, {"member": "Si(111), with one CH₃ on each top Si atom", "note": "A cluster on top may be only metastable, and bindings can't be compared between metals here. Its own record lists doubts.", "r²SCAN+rVV10": 1.23, "PBEsol": 1.16, "rev-vdW-DF2": 0.85}, {"member": "Si(111), with one H on each top Si atom", "note": "A reacted structure lies 1.0 eV lower in r²SCAN+rVV10. Its own record lists doubts.", "r²SCAN+rVV10": 1.21, "PBEsol": 1.1, "rev-vdW-DF2": 0.84}, {"member": "Ta(110)", "note": "Its own record lists doubts.", "r²SCAN+rVV10": -0.39, "RPBE": -0.44}, {"member": "Ti(0001)", "note": "Its own record lists doubts.", "PBEsol": -0.41, "RPBE": -0.5}, {"member": "TiN(111), with a full layer of F in the places of the next N", "note": "Its own record lists doubts.", "r²SCAN+rVV10": 1.22, "RPBE": 0.63, "PBEsol": 1.18}, {"member": "TiN(111), with a full layer of NH in the places of the next N", "note": "Its own record lists doubts.", "r²SCAN+rVV10": 1.05, "RPBE": 0.63, "PBEsol": 1.0}, {"member": "TiN(111), with a full layer of O in the places of the next N", "note": "Its own record lists doubts.", "r²SCAN+rVV10": 0.68, "RPBE": 0.46, "PBEsol": 0.71}, {"member": "W(110)", "note": "Its own record lists doubts.", "r²SCAN+rVV10": -0.54, "RPBE": -0.55, "PBEsol": -0.5}, {"member": "W(110), with half a layer of O in threefold hollows (2×1)", "note": "Its flat form's atoms differ in height by 1.0 Å, so that form isn't a level layer. Its own record lists doubts.", "r²SCAN+rVV10": 0.3, "RPBE": 0.23, "PBEsol": 0.31}, {"member": "a free monolayer of MoS₂, with one top S in 16 missing", "note": "Its own record lists doubts.", "r²SCAN+rVV10": 0.73, "PBEsol": 0.68, "rev-vdW-DF2": 0.6}, {"member": "bare AlN(10-10)", "note": "Its own record lists doubts.", "r²SCAN+rVV10": 0.4, "PBEsol": 0.39, "rev-vdW-DF2": 0.23}, {"member": "bare GaAs(110)", "note": "Its flat form's atoms differ in height by 1.8 Å, so that form isn't a level layer.", "r²SCAN+rVV10": 0.57, "PBEsol": 0.55, "rev-vdW-DF2": 0.4}, {"member": "bare GaN(10-10)", "note": "Its own record lists doubts.", "PBEsol": 0.32, "rev-vdW-DF2": 0.14}, {"member": "bare Ge(100), with buckled dimers (p(2×2))", "note": "Its heaped form reaches 2.4 Å deeper than the flat one, into the surface or a hollow of it, and so isn't a mound on top. Its own record lists doubts.", "r²SCAN+rVV10": 0.11, "PBEsol": 0.15, "rev-vdW-DF2": 0.07}, {"member": "bare InP(110)", "note": "Its flat form's atoms differ in height by 2.1 Å, so that form isn't a level layer. Its own record lists doubts.", "r²SCAN+rVV10": 0.5, "PBEsol": 0.48, "rev-vdW-DF2": 0.35}, {"member": "bare MgO(100)", "note": "Its flat form's atoms differ in height by 0.9 Å, so that form isn't a level layer. Its own record lists doubts.", "r²SCAN+rVV10": 1.04, "PBEsol": 1.0, "rev-vdW-DF2": 0.77}, {"member": "bare NiAl(110)", "note": "Its own record lists doubts.", "r²SCAN+rVV10": 0.01, "RPBE": -0.05}, {"member": "bare RuAl(110)", "note": "Its own record lists doubts.", "PBEsol": -0.5, "r²SCAN+rVV10": -0.5, "RPBE": -0.53}, {"member": "bare RuO₂(110)", "note": "Its own record lists doubts.", "PBEsol": -0.05, "r²SCAN+rVV10": -0.19, "RPBE": -0.03}, {"member": "bare Si(100), with buckled dimers (p(2×2))", "note": "Its own record lists doubts.", "r²SCAN+rVV10": -0.1, "PBEsol": -0.08, "rev-vdW-DF2": -0.16}, {"member": "bare TaC(100)", "note": "Its own record lists doubts.", "r²SCAN+rVV10": 0.37, "RPBE": 0.3, "PBEsol": 0.35}, {"member": "bare TiC(100)", "note": "Its own record lists doubts.", "r²SCAN+rVV10": 0.37, "RPBE": 0.31, "PBEsol": 0.33}, {"member": "bare TiN(100)", "note": "Its own record lists doubts.", "r²SCAN+rVV10": 0.61, "PBEsol": 0.63}, {"member": "bare TiN(111), ending in Ti", "note": "Its own record lists doubts.", "PBEsol": -0.54, "r²SCAN+rVV10": -0.49, "RPBE": -0.61}, {"member": "bare ZrN(100)", "note": "Its flat form's atoms differ in height by 1.0 Å, so that form isn't a level layer. Its own record lists doubts.", "r²SCAN+rVV10": 0.4, "RPBE": 0.33, "PBEsol": 0.48}, {"member": "bare cubic TaN(100), distorted", "note": "Its own record lists doubts.", "PBEsol": 0.41, "r²SCAN+rVV10": 0.42, "RPBE": 0.32}, {"member": "bare monoclinic HfO₂(-111)", "r²SCAN+rVV10": 0.81, "PBEsol": 0.83, "rev-vdW-DF2": 0.65}, {"member": "bare rutile TiO₂(110)", "note": "Its flat form's atoms differ in height by 1.2 Å, so that form isn't a level layer. Its own record lists doubts.", "r²SCAN+rVV10": 0.6, "PBEsol": 0.65, "rev-vdW-DF2": 0.48}, {"member": "bare tetragonal W₂N(001), of the β-Mo₂N type", "note": "Its own record lists doubts.", "PBEsol": -0.45, "r²SCAN+rVV10": -0.5, "RPBE": -0.39}, {"member": "bare wurtzite ZnO(10-10)", "note": "Its own record lists doubts.", "r²SCAN+rVV10": 0.48, "PBEsol": 0.51, "rev-vdW-DF2": 0.3}, {"member": "bare α-Al₂O₃(0001)", "note": "Its flat form's atoms differ in height by 1.2 Å, so that form isn't a level layer. Its own record lists doubts.", "r²SCAN+rVV10": 0.55, "PBEsol": 0.58, "rev-vdW-DF2": 0.46}, {"member": "bare β-Mo₂N(001)", "note": "Its own record lists doubts.", "PBEsol": -0.28, "r²SCAN+rVV10": -0.27, "RPBE": -0.21}, {"member": "bare β-Si₃N₄(0001)", "note": "Its flat form's atoms differ in height by 0.8 Å, so that form isn't a level layer. In PBEsol and rev-vdW-DF2 a structure is from another search. Its own record lists doubts.", "PBEsol": -0.32, "rev-vdW-DF2": -0.41}, {"member": "bare θ-TaN(0001), ending in Ta", "note": "Its own record lists doubts.", "PBEsol": -0.55, "r²SCAN+rVV10": -0.58, "RPBE": -0.61}, {"member": "graphene", "note": "Its own record lists doubts.", "r²SCAN+rVV10": 1.2, "PBEsol": 1.16, "rev-vdW-DF2": 0.84}, {"member": "hydroxylated monoclinic HfO₂(-111), with 2.3 terminal OH and 2.3 bridging OH per nm²", "note": "Its flat form's atoms differ in height by 1.0 Å, so that form isn't a level layer.", "r²SCAN+rVV10": 0.95, "PBEsol": 0.95, "rev-vdW-DF2": 0.72}, {"member": "hydroxylated α-Al₂O₃(0001), with 15.3 bridging OH per nm²", "note": "Its flat form's atoms differ in height by 0.8 Å, so that form isn't a level layer.", "r²SCAN+rVV10": 1.07, "PBEsol": 1.04, "rev-vdW-DF2": 0.78}, {"member": "monolayer 1T-HfS₂", "note": "Its own record lists doubts.", "r²SCAN+rVV10": 0.86, "PBEsol": 0.75, "rev-vdW-DF2": 0.56}, {"member": "monolayer 1T-PtSe₂", "note": "Its flat form's atoms differ in height by 0.9 Å, so that form isn't a level layer. Its own record lists doubts.", "r²SCAN+rVV10": 0.94, "PBEsol": 0.87, "rev-vdW-DF2": 0.73}, {"member": "monolayer 1T-SnS₂", "note": "Its flat form's atoms differ in height by 1.2 Å, so that form isn't a level layer. Its own record lists doubts.", "r²SCAN+rVV10": 0.75, "PBEsol": 0.6, "rev-vdW-DF2": 0.45}, {"member": "monolayer MoSe₂", "note": "Its own record lists doubts.", "r²SCAN+rVV10": 1.07, "PBEsol": 0.99, "rev-vdW-DF2": 0.73}, {"member": "monolayer MoS₂", "note": "Its own record lists doubts.", "r²SCAN+rVV10": 1.06, "PBEsol": 0.98, "rev-vdW-DF2": 0.72}, {"member": "monolayer MoTe₂", "note": "Its own record lists doubts.", "r²SCAN+rVV10": 1.11, "PBEsol": 1.01, "rev-vdW-DF2": 0.77}, {"member": "monolayer WSe₂", "note": "Its own record lists doubts.", "r²SCAN+rVV10": 1.1, "PBEsol": 1.02, "rev-vdW-DF2": 0.76}, {"member": "monolayer WS₂", "note": "Its own record lists doubts.", "r²SCAN+rVV10": 1.1, "PBEsol": 1.03, "rev-vdW-DF2": 0.75}, {"member": "monolayer h-BN", "note": "Its own record lists doubts.", "r²SCAN+rVV10": 1.21, "PBEsol": 1.16, "rev-vdW-DF2": 0.84}, {"member": "α-cristobalite SiO₂(101) with 2.4 OSiMe₃ and 2.4 OH per nm²", "note": "Its flat form's atoms differ in height by 2.7 Å, so that form isn't a level layer. Its heaped form reaches 2.4 Å deeper than the flat one, into the surface or a hollow of it, and so isn't a mound on top. Its own record lists doubts.", "r²SCAN+rVV10": 1.2, "PBEsol": 1.16, "rev-vdW-DF2": 0.83}, {"member": "α-cristobalite SiO₂(101) with 4.9 F per nm²", "note": "Its flat form's atoms differ in height by 1.1 Å, so that form isn't a level layer. Its own record lists doubts.", "r²SCAN+rVV10": 1.24, "PBEsol": 1.17, "rev-vdW-DF2": 0.86}, {"member": "α-cristobalite SiO₂(101) with 4.9 single silanols per nm²", "note": "Its flat form's atoms differ in height by 1.5 Å, so that form isn't a level layer. Its own record lists doubts.", "r²SCAN+rVV10": 1.19, "PBEsol": 1.15, "rev-vdW-DF2": 0.84}, {"member": "β-Si₃N₄(10-10) with 4.5 NH₂ and 4.5 NH per nm²", "note": "Its own record lists doubts.", "r²SCAN+rVV10": 1.0, "PBEsol": 0.98, "rev-vdW-DF2": 0.72}, {"member": "θ-TaN(0001), with a full layer of NH in the places of the next N", "note": "Its own record lists doubts.", "PBEsol": 0.9, "r²SCAN+rVV10": 0.88, "RPBE": 0.67}]}]}